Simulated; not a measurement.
{"property": "local vibrational modes of a defect", "host": "β-Si₃N₄", "formula": "Si3N4", "defect": "C on a site of Si", "symbol": "C_Si", "charge": "-2", "space_group_of_the_host": "P6_3/m", "series": ["Local modes of an atom on a site of Si in β-Si₃N₄", "Local modes of C_Si in β-Si₃N₄, by charge", "Local modes of C_Si(-2) across hosts"], "method": "Every value is calculated by DFT, and not measured, in the plane-wave PAW program VASP 6.6.1, and is in the meta-GGA r²SCAN unless it's under another method's name. The cell has 84 sites, on the lattice of r²SCAN in our DFT code, with one mean-value k-point, a cutoff of 500 eV and the PAW files C_GW_new, N_GW_new and Si. Its charge has a uniform background, and its forces no correction for that. Each run began with a rough one in PBEsol, from neutral atoms, whose mismatch in charge can set off a BRMIX warning there. The form and spin that it starts from were the lowest at this charge in HSE06, in a search of many sites, shapes and spins in our DFT code, on an earlier build, in which this charge is stable for some Fermi levels. That leaves out states whose carrier spreads into the host's bands. Such a search misses a lower form in about 4% of cases. r²SCAN relaxed that start, and moved the light atom (C#1) by ±0.02 Å along three axes. The other force constants began as the perfect supercell's in r²SCAN, with guessed springs for new bonds. Those that a local mode needs were then calculated, by further moves along it, until at least 95% of it lay along calculated moves. That analysis is by our own code. To compare methods, the screened hybrid HSE06 and the GGAs PBEsol and RPBE were each set to relax the defect in that cell, and to move it there along the highest of those modes, up to three (only the highest of a degenerate set), allowing for a small change in their shape. All keep that one lattice. Each method's own would change its values. There is no dispersion term, spin–orbit coupling, temperature or zero-point expansion of the lattice.", "lab_check": "For modes of heavier atoms, r²SCAN passed a check against 45 measured lines in semiconductors, with none in an oxide. It found no mode for one. Its harmonic values of the rest were 2.0% off on average and 9% at worst, and its changes between defects in one host were 8% off, with the right sign in 269 of the 270 that were over 3%. HSE06 was about 2% off, and PBEsol and RPBE 3 to 4% too low. Over both H and heavier atoms, 45 isotope shifts were 4.6% off. Most of the measured lines were read in abstracts, reviews and tables, and no mode in a gap of the host's bands was among them.", "known_error": "In 95 defects in oxides, nitrides and other crystals with wide gaps, a cell of about twice this size changed local modes by 0.5% on average and 2.6% at most, but for one that relaxed otherwise. A 2×2×2 k-mesh changed those of about 120 defects by 0.2% on average and 3% at most. Harder PAW files at 950 eV changed 115 defects' modes by 0.5% on average and 7% at most. Moving every atom changed three defects' by at most 0.2%. A mode near a band's edge can count as local in one cell and not in another, and one can be missed if it's weakly localised, above all in a gap, or if it lies mostly on a displaced neighbour. Under 1,000 cm⁻¹ HSE06's values, which come from its forces, are now and then rough. ", "definitions": "A local mode here lies outside the perfect crystal's phonon bands (over 1% above their top, or in a gap and 2.5% clear of them), and has at least 30% of its kinetic energy on the light atoms and their neighbours. The defect's other atoms may have modes of their own, which are given apart, and only where they were calculated and lie over 2% above the bands. The point group is that of the atoms within about 3 Å of the defect, to 0.05 Å. Modes that it makes degenerate are given as one, at their mean, since the cell's shape and its k-points can split them, and can lower the point group too. Wavenumbers are harmonic unless they're called anharmonic, and are for each element's commonest isotope. Whether a mode shows in infrared absorption or Raman scattering isn't calculated. A light atom's force constants and own wavenumbers are with every other atom held, along its three principal axes, and aren't lines of a spectrum. Its quartiles are those of the wavenumbers among which its kinetic energy along that axis is shared once all atoms move. Inside the host's bands these are rough, since they rest mostly on the perfect crystal's force constants, and are no sharp lines. A small v is a vacancy.", "notes": ["The calculated moves show that the defect has a further mode above the host's bands, higher than any that is listed. It has no value here, as it lies mostly on other atoms, or wasn't calculated in full.", "HSE06 has no value for a mode that may mix strongly with others in that method, or that it found unstable.", "PBEsol has no value for a mode that may mix strongly with others in that method, or that it found unstable.", "RPBE has no value for a mode that may mix strongly with others in that method, or that it found unstable."], "structure_in_r²SCAN": {"shape": "One C lies 0.92 Å from a 4-fold site of Si, with 3 N at 1.51 to 1.53 Å and 1 Si at 1.94 Å.", "point_group": "C1", "atoms_Å": {"C#1": "0.000 0.000 0.000", "N#2": "-1.091 -0.810 -0.659", "N#3": "1.193 -0.734 0.579", "N#4": "0.205 1.369 -0.654", "Si#5": "0.281 -0.160 1.917", "Si#6": "-1.310 -2.530 -0.741", "N#7": "1.204 -0.659 3.508", "Si#8": "0.201 2.441 0.717", "N#9": "-1.136 3.418 -2.200"}, "largest_force_left_eV/Å": 0.007}, "electrons_in_r²SCAN": {"net_spin_μB": 0, "least_gap_within_one_spin_at_the_k_point_eV": 3.53, "energies_of_other_net_spins_above_it_unrelaxed_eV": {"2 μB": 3.52}}, "top_of_the_host's_phonon_bands_in_r²SCAN": "1121 cm⁻¹, from the force constants of a perfect cell of 168 sites. Those lack the long-range field of the longest longitudinal optical waves, which may lie higher, or in a gap. Without that field a gap among the optical bands can also close, and a mode in it then isn't listed.", "local_modes": [{"r²SCAN_wavenumber_cm⁻¹": 821, "degeneracy": 1, "lies": "in the gap between the host's phonon bands, from 735 to 854 cm⁻¹", "motion": "It mainly stretches N#4–C#1.", "shares_of_its_kinetic_energy": {"N#4": 0.28, "C#1": 0.13, "N#9": 0.06, "N#2": 0.04, "N#3": 0.04}, "moves_for_a_longest_of_1": {"C#1": "-0.34 -0.64 -0.04", "N#2": "0.29 -0.15 0.17", "N#3": "-0.02 0.03 0.36", "N#4": "0.05 0.80 -0.60", "Si#5": "0.09 -0.03 -0.15", "Si#6": "-0.07 0.09 0.04", "N#7": "-0.05 0.01 -0.16", "Si#8": "-0.01 0.01 0.07", "N#9": "-0.32 0.35 0.03"}, "changes_of_bonds_with_those_moves": {"C#1–N#2": -0.81, "C#1–N#4": 1.58}, "isotopes_in_r²SCAN": [{"change": "¹³C in place of ¹²C at C#1", "wavenumber_cm⁻¹": 817, "shift_cm⁻¹": -4.0}, {"change": "¹⁵N in place of ¹⁴N at N#4", "wavenumber_cm⁻¹": 813, "shift_cm⁻¹": -8.5}]}, {"r²SCAN_wavenumber_cm⁻¹": 766, "degeneracy": 1, "lies": "in the gap between the host's phonon bands, from 735 to 854 cm⁻¹, but so near them that the longest longitudinal optical waves, which the cell lacks, may reach it", "shares_of_its_kinetic_energy": {"C#1": 0.24, "N#2": 0.16, "N#4": 0.12, "Si#8": 0.09, "N#7": 0.07, "Si#6": 0.07, "N#3": 0.05}, "moves_for_a_longest_of_1": {"C#1": "-0.10 -0.04 -0.99", "N#2": "-0.63 -0.41 0.00", "N#3": "-0.12 0.11 0.39", "N#4": "0.05 -0.53 -0.37", "Si#5": "0.05 -0.05 0.10", "Si#6": "0.11 0.32 0.08", "N#7": "-0.24 0.10 -0.44", "Si#8": "-0.03 0.25 0.31"}, "changes_of_bonds_with_those_moves": {"C#1–N#2": 0.14, "C#1–N#3": 0.44, "C#1–N#4": -0.68, "C#1–Si#5": 1.11}, "direction_of_C#1's_move": "6° from the c axis", "isotopes_in_r²SCAN": [{"change": "¹³C in place of ¹²C at C#1", "wavenumber_cm⁻¹": 759, "shift_cm⁻¹": -7.4}], "by_method_cm⁻¹": {"r²SCAN": 766, "RPBE": 759}, "methods'_range_as_%_of_their_mean": 0.9}], "light_atoms_in_r²SCAN": [{"atom": "C#1", "neighbours_Å": {"N#2": 1.51, "N#3": 1.515, "N#4": 1.531, "Si#5": 1.944}, "principal_axes": [{"axis": "0.47 0.30 0.83", "force_constant_eV/Å²": 31.3, "own_wavenumber_cm⁻¹": 842, "quartiles_cm⁻¹": [770, 870, 960]}, {"axis": "0.14 0.90 -0.40", "force_constant_eV/Å²": 23.2, "own_wavenumber_cm⁻¹": 725, "quartiles_cm⁻¹": [620, 740, 820]}, {"axis": "0.87 -0.31 -0.38", "force_constant_eV/Å²": 20.6, "own_wavenumber_cm⁻¹": 684, "quartiles_cm⁻¹": [660, 700, 740]}]}], "bonds_by_method_Å": {"mean from C#1 to N#2, N#3 and N#4": {"r²SCAN": 1.519, "HSE06": 1.51, "PBEsol": 1.5, "RPBE": 1.51}}, "host_crystal": {"primitive_cell_Å": ["0.0000 0.0000 -2.9061", "3.8027 -6.5865 0.0000", "-7.6055 0.0000 0.0000"], "supercell_matrices": {"84 sites": [[2, 1, 0], [2, -1, -1], [-2, 0, -1]]}}, "run_times": ["r²SCAN relaxation, force constants and local modes, in VASP, in the small cell (84 atoms): 2,274 s on 16 vCPUs (Intel Xeon).", "HSE06 relaxation and displacements, in VASP, in the small cell (84 atoms): 1,249 s on 16 vCPUs (AMD EPYC).", "PBEsol relaxation and displacements, in VASP, in the small cell (84 atoms): 245 s on 16 vCPUs (Intel Xeon).", "RPBE relaxation and displacements, in VASP, in the small cell (84 atoms): 288 s on 16 vCPUs (AMD EPYC).", "r²SCAN single point at another spin, in VASP, in the small cell (84 atoms): 76 s on 16 vCPUs (AMD EPYC)."]}